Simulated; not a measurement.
{"material": "amorphous Si₆₄Mg₂₄Al₁₂ oxide", "family": "silicate, aluminate and oxynitride glasses", "design": {"Al": 12, "Mg": 24, "Sr": 0, "La": 0, "Y": 0, "Sc": 0, "Ta": 0, "Ti": 0, "nitrogen": 0}, "nominal_atomic_percent": {"Si": 23.7, "Mg": 8.89, "Al": 4.44, "O": 62.96}, "method": "One small cell of this glass, which a learned potential quenched from the melt. r²SCAN in the DFT code relaxed the atoms without spin, in a cell whose volume the potential had set, and HSE06 was run on the result. A gap lies between a cell's highest filled and lowest empty levels at Γ, so tail and defect states count. The formation energy is from the elements' crystals and O₂ and N₂ molecules, with no correction. The quench is many orders of magnitude faster than any real melt's, and the glass has no hydrogen or pores, so a deposited film may be denser or lighter. This composition may crystallise or unmix when it is really melted.", "check_against_measurements": "None of these values has been checked against measurements.", "atoms_in_the_cell": {"Al": 2, "Mg": 8, "O": 51, "Si": 20}, "shows_crystalline_order": false, "formation_energy_ev_per_atom": -2.91, "r2scan_gap_ev": 4.3, "hse06_gap_ev": 5.395, "relaxation": {"converged": true, "steps": 12, "energy_change_ev": -0.127, "largest_force_left_ev_per_angstrom": 0.042}, "structure_from_the_learned_potential": {"cubic_cell_side_angstrom": 10.4, "positions_angstrom": {"Al": [[8.486, 10.09, 1.868], [3.385, 8.564, 4.348]], "Mg": [[3.82, 1.437, 5.447], [9.518, 1.908, 9.913], [5.337, 3.676, 8.015], [2.388, 3.288, 10.195], [7.888, 7.429, 1.148], [6.784, 2.073, 0.548], [0.594, 5.764, 8.285], [8.317, 3.571, 7.451]], "O": [[6.797, 3.542, 6.206], [7.8, 7.136, 9.638], [4.867, 5.264, 6.426], [3.59, 0.368, 9.135], [3.153, 6.8, 0.114], [9.866, 6.022, 4.545], [8.867, 4.085, 2.94], [3.292, 7.187, 5.45], [2.824, 7.841, 2.826], [10.225, 7.64, 9.147], [4.153, 2.101, 3.772], [5.543, 3.301, 1.835], [8.317, 3.459, 0.339], [2.346, 4.588, 6.007], [9.51, 6.803, 7.065], [3.814, 4.414, 9.254], [0.073, 3.966, 7.275], [8.43, 1.716, 8.203], [1.01, 4.869, 10.15], [0.054, 10.243, 5.52], [5.68, 4.734, 4.007], [3.145, 2.343, 1.268], [4.488, 1.923, 7.173], [0.348, 3.545, 4.66], [0.959, 7.261, 1.048], [1.188, 1.744, 9.561], [4.442, 5.881, 2.045], [7.026, 9.055, 2.032], [7.413, 5.983, 5.381], [2.702, 10.041, 5.287], [9.292, 5.845, 1.066], [1.723, 1.946, 6.098], [5.345, 0.725, 1.801], [7.238, 7.493, 7.45], [5.167, 6.701, 8.967], [7.006, 4.88, 8.403], [6.206, 0.065, 8.103], [6.966, 5.457, 1.727], [7.91, 0.232, 6.033], [9.392, 8.826, 1.008], [1.497, 10.257, 7.687], [8.348, 0.932, 0.721], [8.703, 8.309, 5.033], [0.878, 5.012, 2.492], [5.594, 2.203, 9.438], [1.371, 9.578, 10.193], [8.852, 0.067, 3.502], [4.731, 8.506, 1.237], [2.747, 6.295, 7.887], [4.906, 9.306, 3.779], [8.697, 9.474, 8.252]], "Si": [[8.714, 7.835, 8.289], [8.352, 4.563, 1.472], [3.7, 7.287, 1.598], [10.2, 4.686, 3.683], [8.949, 9.924, 4.991], [1.103, 3.509, 6.092], [6.697, 6.44, 8.579], [7.781, 0.309, 7.662], [1.444, 0.279, 6.145], [3.315, 5.877, 6.345], [5.586, 4.842, 2.424], [3.722, 6.016, 9.235], [0.554, 5.713, 1.051], [0.301, 8.417, 0.131], [1.939, 0.341, 9.185], [8.813, 6.793, 5.543], [6.239, 4.852, 5.502], [4.946, 1.067, 8.482], [4.374, 2.078, 2.218], [5.47, 9.526, 2.283]]}}, "structure_relaxed_by_dft": {"cubic_cell_side_angstrom": 10.4, "positions_angstrom": {"Al": [[8.498, 10.136, 1.911], [3.333, 8.567, 4.345]], "Mg": [[4.275, 0.987, 5.268], [9.511, 1.877, 9.92], [5.316, 3.638, 7.959], [2.4, 3.296, 10.213], [7.851, 7.472, 1.146], [6.755, 2.104, 0.498], [0.599, 5.788, 8.262], [8.287, 3.552, 7.45]], "O": [[6.721, 3.495, 6.231], [7.78, 7.155, 9.622], [4.836, 5.244, 6.416], [3.605, 0.395, 9.215], [3.178, 6.811, 0.121], [9.835, 6.022, 4.549], [8.862, 4.105, 2.898], [3.283, 7.178, 5.431], [2.846, 7.831, 2.821], [10.218, 7.632, 9.184], [4.196, 2.077, 3.778], [5.56, 3.296, 1.815], [8.298, 3.495, 0.295], [2.285, 4.617, 6.026], [9.524, 6.839, 7.073], [3.817, 4.421, 9.252], [0.006, 4.034, 7.25], [8.418, 1.701, 8.215], [1.018, 4.906, 10.155], [0.069, 10.177, 5.591], [5.706, 4.731, 3.993], [3.16, 2.363, 1.273], [4.501, 1.717, 7.069], [0.323, 3.556, 4.635], [0.964, 7.294, 1.062], [1.193, 1.758, 9.569], [4.431, 5.849, 2.051], [7.04, 9.096, 2.123], [7.431, 5.915, 5.439], [2.692, 10.053, 5.278], [9.285, 5.878, 1.061], [1.566, 1.968, 6.186], [5.337, 0.728, 1.765], [7.25, 7.527, 7.425], [5.159, 6.728, 8.931], [6.994, 4.907, 8.367], [6.228, 0.012, 8.152], [6.957, 5.474, 1.7], [7.9, 0.211, 6.049], [9.383, 8.856, 1.02], [1.566, 10.244, 7.703], [8.318, 0.963, 0.756], [8.676, 8.302, 5.018], [0.866, 5.048, 2.485], [5.592, 2.209, 9.35], [1.34, 9.62, 10.219], [8.904, 0.094, 3.544], [4.801, 8.458, 1.302], [2.741, 6.311, 7.883], [4.834, 9.449, 3.814], [8.735, 9.477, 8.272]], "Si": [[8.726, 7.845, 8.293], [8.344, 4.587, 1.432], [3.727, 7.27, 1.604], [10.18, 4.704, 3.665], [8.971, 9.917, 5.023], [1.047, 3.518, 6.088], [6.694, 6.47, 8.541], [7.783, 0.286, 7.684], [1.46, 0.319, 6.166], [3.291, 5.874, 6.333], [5.597, 4.823, 2.408], [3.729, 6.025, 9.222], [0.545, 5.748, 1.05], [0.292, 8.443, 0.148], [1.957, 0.36, 9.196], [8.792, 6.792, 5.559], [6.223, 4.823, 5.509], [4.946, 1.022, 8.46], [4.376, 2.082, 2.221], [5.474, 9.563, 2.307]]}}, "run_times": ["a learned potential's quench at 7 K/ps in LAMMPS, 4 melts to a run, 4 runs (400 to 402 atoms): 3,677 to 4,169 s each on 4 vCPUs (AMD EPYC).", "a learned potential's quench of 6 small cells in LAMMPS (81 atoms): 190 s on 4 vCPUs (AMD EPYC).", "r²SCAN relaxation, 6 runs (81 atoms): 25 to 100 s each on 16 vCPUs (Intel Xeon).", "r²SCAN single point, 6 runs (81 atoms): 9 to 18 s each on 16 vCPUs (Intel Xeon).", "HSE06 single point, 6 runs (81 atoms): 23 to 45 s each on 16 vCPUs (Intel Xeon)."]}